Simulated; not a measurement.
{"formula": "Gd3Bi5O12", "space_group": "I-43m", "property": "Bader charges", "method": {"name": "r²SCAN, with Bader's analysis of the density", "program": "our DFT code", "known_error": "In our tests on over 100 crystals, our DFT code's and VASP's mean charges of an element differed by 0.01 e in the median, and by about 0.3 e at most, in perchlorates, where our DFT code's match a calculation with all the electrons."}, "notes": ["Sites are numbered by element in the order of the structure's list, and are given only where an element's atoms differ by 0.05 e or more.", "A Bader charge is not an oxidation state: in a salt it's usually smaller, and in an alloy it also counts how the atoms share the space.", "Our own script averages the atoms' charges, and gives any maximum of the density on a bond between two like atoms of a non-metal or metalloid to those atoms.", "The values leave out spin–orbit coupling.", "The remaining notes are on the crystal's structure and ground state.", "With spin–orbit coupling a gap in r²SCAN is usually too narrow, so it needn't be nearer the real one than the gap without.", "r²SCAN can choose the wrong magnetic order, or give one to a crystal that really has none."], "caution": "The crystal's structure or ground state is in some doubt; see the notes after the results.", "values": {"mean_charges_e": {"Gd": 2.22, "Bi": 1.78, "O": -1.29}, "charges_of_unlike_sites_e": {"Bi1": 1.83, "Bi2": 1.75}, "mean_basin_volumes_Å3": {"Gd": 14.5, "Bi": 24.5, "O": 14.5}}, "structure": {"cell": {"a": 11.077}, "sites": [["Gd", "12d", 0.25, 0.5, 0], ["Bi", "8c", 0.24, 0.24, 0.24], ["Bi", "12e", 0.2811, 0, 0], ["O", "24g", 0.1048, 0.1048, 0.395], ["O", "24g", 0.1374, 0.1374, 0.6561]], "relaxed_in": "r²SCAN", "starting_structure": "a guess, made by putting other elements into a known structure and scaling its cell"}, "ground_state": {"method": "r²SCAN", "program": "our DFT code", "energy_above_hull_meV_per_atom": 0, "magnetic_order": "ferrimagnetic", "kind_of_order_is_decided_in_this_method": false}, "notes_on_the_results": {"notes": ["The remaining notes are on the crystal's structure and ground state.", "The magnetic order is undecided, since the lowest states are too close to rank with confidence.", "The gap depends on the order: in r²SCAN and on the same k-points, another state, with opposed spins and no net moment, has a gap that is 0.06 eV wider.", "The ground state's band edges weren't searched for again with spin–orbit coupling, so its gap with that may be too wide.", "Without spin–orbit coupling, a wide gap in r²SCAN of an oxide of Bi is typically within about 10% of the measured edge of absorption."]}, "run_times": {"this_property": ["Our DFT code, r²SCAN single point with Bader charges (40 atoms, 4×4×4 k-mesh, spin-polarised): 2.3 min on 16 vCPUs (AMD EPYC)."]}}